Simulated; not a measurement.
{"series": "Selective deposition: Ru(cymene)(chd) [(1,3-cyclohexadiene)(p-cymene)ruthenium] on a layer of Hacac [acetylacetone (enol)] on each surface", "what_changes": "the surface", "about": "These values are gathered from the members' own records, and the series may have further members that aren't given here. A pair of members is compared in the methods that have both. The methods disagree on it if two put it in opposite orders, each by more than any stated margin, and it's otherwise too close to tell if one is within that margin. Signs are counted likewise. A percentage is null where the mean size is within the margin. Agreement between methods doesn't show that they're right.", "quantities": [{"quantity": "the whole precursor's adsorption energy on the full layer, in eV", "methods_and_checks": ["Plane-wave PAW DFT on slabs in the DFT code. Learned potentials proposed the structures, r²SCAN+rVV10 converged them, and any other method is a single point on those. Energies have no zero-point terms. Each member has the fastest of its searched reactions, by transition-state theory at 250 °C and 10 Pa, so the sort can change along the series. A product can fall back until its by-product leaves, or until a further step uses it up, which is assumed to take a second. An H atom that splits off an arriving molecule on a metal is assumed not to return. The layer is one packing in a small periodic cell, on an ideal slab, and a missing molecule repeats in every cell. A real layer has a range of gaps, and boundaries and dirt, and can spread aside to make room. A co-reactant can also change it, as by hydrolysing a silane's remaining ligands. So these numbers don't say whether a real film grows. No barrier in a layer has been checked against a measurement. Forty cases on layers were searched again, from another seed and with twice the effort. In r²SCAN+rVV10, 76 bound states moved by 0.06 eV on average (5% of the binding), and three were lower by 0.2 to 0.9 eV. 126 reactions' tops moved by 0.15 eV (13% of their mean distance from the gas's level): 12 were lower by 0.2 to 1.3 eV, and 14 higher by 0.2 to 1.0. So the fastest rate at 250 °C moved over a hundredfold on 17 of 75 faces. Both searches share their potentials and their rules for sites, and can miss the same path. These are calculated steps on ideal slabs, and no forecast of whether or where a film grows, even where the methods agree. A rule that we built on such steps called 22 of 50 published cases of selective deposition rightly (44%), where always saying “no selectivity” gets 25."], "members": [{"member": "amorphous Si₃N₄ with 4.3 NH₂ and 4.3 NH per nm²", "r²SCAN+rVV10": -0.82, "rev-vdW-DF2": -0.76, "optB88-vdW": -1.13, "HSE06-D3(BJ)": -0.84}, {"member": "bare Ru(0001)", "r²SCAN+rVV10": -1.05, "rev-vdW-DF2": -0.89, "optB88-vdW": -1.23}]}, {"quantity": "the energy of the fastest reaction's top on the full layer, from the reactants, in eV", "methods_and_checks": ["Plane-wave PAW DFT on slabs in the DFT code. Learned potentials proposed the structures, r²SCAN+rVV10 converged them, and any other method is a single point on those. Energies have no zero-point terms. Each member has the fastest of its searched reactions, by transition-state theory at 250 °C and 10 Pa, so the sort can change along the series. A product can fall back until its by-product leaves, or until a further step uses it up, which is assumed to take a second. An H atom that splits off an arriving molecule on a metal is assumed not to return. The layer is one packing in a small periodic cell, on an ideal slab, and a missing molecule repeats in every cell. A real layer has a range of gaps, and boundaries and dirt, and can spread aside to make room. A co-reactant can also change it, as by hydrolysing a silane's remaining ligands. So these numbers don't say whether a real film grows. No barrier in a layer has been checked against a measurement. Forty cases on layers were searched again, from another seed and with twice the effort. In r²SCAN+rVV10, 76 bound states moved by 0.06 eV on average (5% of the binding), and three were lower by 0.2 to 0.9 eV. 126 reactions' tops moved by 0.15 eV (13% of their mean distance from the gas's level): 12 were lower by 0.2 to 1.3 eV, and 14 higher by 0.2 to 1.0. So the fastest rate at 250 °C moved over a hundredfold on 17 of 75 faces. Both searches share their potentials and their rules for sites, and can miss the same path. These are calculated steps on ideal slabs, and no forecast of whether or where a film grows, even where the methods agree. A rule that we built on such steps called 22 of 50 published cases of selective deposition rightly (44%), where always saying “no selectivity” gets 25."], "members": [{"member": "amorphous Si₃N₄ with 4.3 NH₂ and 4.3 NH per nm²", "note": "[C₅H₇O₂]* + Ru(cymene)(chd) → [C₅H₇O₂]Ru(cymene)* + chd, where the inhibitor's group is in square brackets. It rises to its products."}, {"member": "bare Ru(0001)", "note": "Ru(cymene)(chd) → C₁₆H₂₁Ru* + H*, by C–H scission, where the product has changes beyond this equation (1 C₁₀H₁₄ parted from the Ru). Somewhere on its path inhibitors have moved across the face, with no barrier calculated for that. Somewhere on its path other bonds changed too, or an inhibitor was pushed up.", "r²SCAN+rVV10": 1.04, "rev-vdW-DF2": 1.22, "optB88-vdW": 0.85}]}, {"quantity": "the whole precursor's adsorption energy on the layer with one molecule missing, in eV", "methods_and_checks": ["Plane-wave PAW DFT on slabs in the DFT code. Learned potentials proposed the structures, r²SCAN+rVV10 converged them, and any other method is a single point on those. Energies have no zero-point terms. Each member has the fastest of its searched reactions, by transition-state theory at 250 °C and 10 Pa, so the sort can change along the series. A product can fall back until its by-product leaves, or until a further step uses it up, which is assumed to take a second. An H atom that splits off an arriving molecule on a metal is assumed not to return. The layer is one packing in a small periodic cell, on an ideal slab, and a missing molecule repeats in every cell. A real layer has a range of gaps, and boundaries and dirt, and can spread aside to make room. A co-reactant can also change it, as by hydrolysing a silane's remaining ligands. So these numbers don't say whether a real film grows. No barrier in a layer has been checked against a measurement. Forty cases on layers were searched again, from another seed and with twice the effort. In r²SCAN+rVV10, 76 bound states moved by 0.06 eV on average (5% of the binding), and three were lower by 0.2 to 0.9 eV. 126 reactions' tops moved by 0.15 eV (13% of their mean distance from the gas's level): 12 were lower by 0.2 to 1.3 eV, and 14 higher by 0.2 to 1.0. So the fastest rate at 250 °C moved over a hundredfold on 17 of 75 faces. Both searches share their potentials and their rules for sites, and can miss the same path. These are calculated steps on ideal slabs, and no forecast of whether or where a film grows, even where the methods agree. A rule that we built on such steps called 22 of 50 published cases of selective deposition rightly (44%), where always saying “no selectivity” gets 25."], "members": [{"member": "amorphous Si₃N₄ with 4.3 NH₂ and 4.3 NH per nm²", "r²SCAN+rVV10": -0.87, "rev-vdW-DF2": -0.74, "optB88-vdW": -1.16, "HSE06-D3(BJ)": -0.82}, {"member": "bare Ru(0001)", "r²SCAN+rVV10": -1.05, "rev-vdW-DF2": -0.87, "optB88-vdW": -1.19}]}, {"quantity": "the energy of the fastest reaction's top on the layer with one molecule missing, from the reactants, in eV", "methods_and_checks": ["Plane-wave PAW DFT on slabs in the DFT code. Learned potentials proposed the structures, r²SCAN+rVV10 converged them, and any other method is a single point on those. Energies have no zero-point terms. Each member has the fastest of its searched reactions, by transition-state theory at 250 °C and 10 Pa, so the sort can change along the series. A product can fall back until its by-product leaves, or until a further step uses it up, which is assumed to take a second. An H atom that splits off an arriving molecule on a metal is assumed not to return. The layer is one packing in a small periodic cell, on an ideal slab, and a missing molecule repeats in every cell. A real layer has a range of gaps, and boundaries and dirt, and can spread aside to make room. A co-reactant can also change it, as by hydrolysing a silane's remaining ligands. So these numbers don't say whether a real film grows. No barrier in a layer has been checked against a measurement. Forty cases on layers were searched again, from another seed and with twice the effort. In r²SCAN+rVV10, 76 bound states moved by 0.06 eV on average (5% of the binding), and three were lower by 0.2 to 0.9 eV. 126 reactions' tops moved by 0.15 eV (13% of their mean distance from the gas's level): 12 were lower by 0.2 to 1.3 eV, and 14 higher by 0.2 to 1.0. So the fastest rate at 250 °C moved over a hundredfold on 17 of 75 faces. Both searches share their potentials and their rules for sites, and can miss the same path. These are calculated steps on ideal slabs, and no forecast of whether or where a film grows, even where the methods agree. A rule that we built on such steps called 22 of 50 published cases of selective deposition rightly (44%), where always saying “no selectivity” gets 25."], "members": [{"member": "amorphous Si₃N₄ with 4.3 NH₂ and 4.3 NH per nm²", "note": "[C₅H₇O₂]* + Ru(cymene)(chd) → [C₅H₇O₂]Ru(cymene)* + chd, where the inhibitor's group is in square brackets. Its top is a constrained structure, and no saddle. Its products apart lie higher still.", "r²SCAN+rVV10": 1.85, "rev-vdW-DF2": 1.85, "optB88-vdW": 1.38, "HSE06-D3(BJ)": 2.11}, {"member": "bare Ru(0001)", "note": "Ru(cymene)(chd) → C₁₆H₂₁Ru* + H*, by C–H scission. Somewhere on its path other bonds changed too, or an inhibitor was pushed up.", "r²SCAN+rVV10": -0.18, "rev-vdW-DF2": 0.16, "optB88-vdW": 0.0}]}]}